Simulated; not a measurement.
{"formula": "Cm(NO3)(OH)2", "space_group": "P2_1", "property": "altermagnetism and spin splitting", "method": {"name": "r²SCAN+rVV10", "program": "dft", "known_error": "Its classing of a given order agreed with a second analysis for all 137 antiferromagnets in our tests, so it is as sure as the calculated order and structure."}, "notes": ["These values belong to the calculated collinear order, which may well not be the real one, and another order would have others.", "The values leave out spin–orbit coupling.", "The remaining notes are on the crystal's structure and ground state.", "Nearly all the compounds of Cm from which the hull is built are copies of like elements' compounds, so a missing competing phase is likelier than usual.", "The gap in r²SCAN+rVV10 is typically 20 to 30% too narrow, by our tests.", "With spin–orbit coupling a gap in r²SCAN+rVV10 is usually too narrow, so it needn't be nearer the real one than the gap without.", "r²SCAN+rVV10 can choose the wrong magnetic order, or give one to a crystal that really has none."], "structure": {"cell": {"a": 6.284, "b": 3.801, "c": 7.671, "beta": 98.02}, "sites": [["Cm", "2a", 0.233, 0, 0.4017], ["N", "2a", 0.2804, 0.3877, 0.0621], ["H", "2a", 0.1077, 0.9947, 0.7644], ["H", "2a", 0.3356, 0.4795, 0.6904], ["O", "2a", 0.0281, 0.0021, 0.6467], ["O", "2a", 0.158, 0.1272, 0.065], ["O", "2a", 0.3139, 0.527, 0.9252], ["O", "2a", 0.3717, 0.502, 0.2105], ["O", "2a", 0.3769, 0.4936, 0.5736]], "relaxed_in": "r²SCAN+rVV10", "starting_structure": "a guess, made by putting other elements into another crystal's structure, with its cell estimated from like compounds, by learned potentials and a fit to DFT's volumes"}, "values": {"is_altermagnet": false, "largest_spin_moment_within_a_sphere_μB": 6.48, "best_other_order_less_best_altermagnet_meV_per_magnetic_atom": -0.6}, "ground_state": {"method": "r²SCAN+rVV10", "program": "dft", "energy_above_hull_meV_per_atom": 0, "magnetic_order": "antiferromagnetic"}, "notes_on_the_results": {"notes": ["In the calculated order, spins are opposed in all of the Cm–Cm pairs at 3.80 Å and in half at 3.96 Å. The real crystal's pattern can be another.", "It isn't an altermagnet, since a translation takes one spin's atoms to the other's, which makes the two spins' bands the same at every k-point. Of the orders that were searched, the best altermagnet lies 0.6 meV per Cm higher. That compares the best order of each sort on the structure and k-points of the search's rougher runs, and so leaves out what each gains by relaxing."]}}